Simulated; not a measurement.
{"material": "Pa-3 CuS₂(110) on P4₂/mnm SnO₂(100)", "family": "metals on semiconductors and insulators", "design": {"substrate": "SnO2", "film": "CuS2", "fit": 1}, "method": "One abrupt interface between two stoichiometric slabs in vacuum, at 0 K, with the film strained to the substrate. Indices are on the axes of each space group's standard setting. Each crystal was relaxed beforehand in r²SCAN+rVV10 in VASP. The learned potential PET-MAD ranked its faces and endings, and with D3 chose the arrangement, and but for magnetic metals and some other magnets set the film's thinning and inner displacements and each slab's far face, which DFT holds as they are. r²SCAN+rVV10 in our DFT code (PAW, 480 eV, dipole correction) relaxed up to 6 Å on each side of the interface, and the same atoms of each slab alone, for up to three pairs of endings. The values are those of the pair with the highest work of separation less the cost of its two cuts, which is the potential's less what the bare slabs gain in DFT. Band edges are those of the unstrained bulk crystals in HSE06, plus any spin–orbit shift from r²SCAN in VASP, lined up by the atoms' potentials in each slab's middle, and followed to the interface along any field there.", "check_against_measurements": {"summary": "The barriers were compared with published measurements on 249 pairs, whatever face was measured and with a pair's two barriers related by its measured gap, and were 0.45 eV off for electrons and 0.53 for holes (root mean square), with the largest misses on wide gaps. Their differences between two substrates under one metal beat predicting none, though for electrons only narrowly without the gaps of over 5 eV, but those between two metals on one substrate didn't: they were 0.44 eV off against 0.38, though 70% of those measured at 0.2 eV or more had the right sign. The works were compared with those of 62 pairs, mostly from liquid drops on ceramics or glass and then raised by 28% (the median by which the solid metals' calculated surface energies exceed their liquids' measured surface tensions), and were 0.76 J/m² too high on average, most of all on nitrides, SiC and diamond, and their differences were worse than predicting none (1.04 against 0.54 J/m²). The dipole is unchecked. Where two metals' barriers were calculated to differ by 0.65 eV or more, the measured difference was typically a third of that, so a ranking of metals is the calculation's, and may not hold in real contacts. The 25 electron barriers that were calculated at 0.6 eV or less, with 1.5 eV or more for holes, were 0.5 eV too low on average. About a fifth of the library was added after this comparison: most of its magnets, ordered alloys and semimetals, every crystal of over 24 atoms, and those with Pr, Nd or a noble gas. Eleven electron barriers with those metals, seven of them Cr's, were then 0.77 eV off, or 0.43 without Cr on BN, which was 2.2 eV too low. Three more were stopped unfinished.", "properties": {"electron barrier": {"bar": "missed, with an error in a change of substrate of 0.63 eV, against a bar of 0.40 and 1.31 for predicting no change", "least_change_taken_as_resolved": "0.65 eV"}, "hole barrier": {"bar": "missed, with an error in a change of substrate of 0.80 eV, against a bar of 0.40 and 1.71 for predicting no change", "least_change_taken_as_resolved": "0.8 eV"}}, "failed": {"a barrier's change between two metals on one substrate": "an error of 0.44 eV, against a bar of 0.40 and 0.38 for predicting no change", "work of separation": "an error in a change of 1.04 J/m², against a bar of 0.45 and 0.54 for predicting no change"}}, "known_limit": "Against measurements of liquid metals on crystals with a gap, this method's works of separation did worse than predicting no change. They are those of ideal, clean faces, and can be many times the measured ones, above all on diamond, SiC and nitrides.", "warnings": ["Nothing tests how far the two crystals would react in time, or whether this interface could be grown. Other faces, endings or oxygen contents can give very different values."], "caution": "Some of these results are doubtful; see the notes after them.", "substrate": {"formula": "SnO2", "space_group": "P4_2/mnm", "lattice_lengths_A": [4.752, 4.752, 3.205], "face": "(100)", "cells_in_the_ending": 1, "outer_planes_before_relaxing": "O, Sn at 0.9 Å, O at 1.8 Å, O at 2.4 Å", "on_the_relaxed_bare_face": "each element's outermost atom lies at a depth of 0.0 Å for O and 1.0 Å for Sn", "hse06_gap_eV": 2.85, "r2scan_rvv10_gap_without_spin_orbit_coupling_eV": 1.75, "spin_orbit_coupling_included": true, "bare_ionisation_energy_eV": 9.28, "bare_electron_affinity_eV": 6.43}, "film": {"formula": "CuS2", "space_group": "Pa-3", "lattice_lengths_A": [5.761, 5.761, 5.761], "face": "(110)", "cells_in_the_ending": 1, "outer_planes_before_relaxing": "S, Cu₂S₂ at 0.8 Å, S at 1.6 Å, S at 2.0 Å", "on_the_relaxed_bare_face": "each element's outermost atom lies at a depth of 0.0 Å for S and 1.1 Å for Cu", "note": "The lattice lengths are the unstrained crystal's, and the bare levels the strained film's.", "bare_work_function_eV": 5.43}, "fit": "1 cell of CuS₂(110) on 3 of SnO₂(100), with [001] along [01-1], in 45.7 Å² and 108 atoms; the film is strained by +1.0% and −3.6% in the plane and +1.4% along its normal", "values": {"electron_barrier_eV": -0.13, "hole_barrier_eV": 2.98, "work_of_separation_J_per_m2": 0.74, "shortest_distance_across_A": 2.05, "interface_dipole_eV": -0.88}, "standard_errors": {"electron_barrier_eV": 0.2, "hole_barrier_eV": 0.2, "interface_dipole_eV": 0.2}, "definitions": {"electron_barrier_eV": "The substrate's conduction edge less the Fermi level.", "hole_barrier_eV": "The Fermi level less the substrate's valence edge.", "work_of_separation_J_per_m2": "The energy to part the interface into two relaxed slabs, with the film still strained.", "shortest_distance_across_A": "The shortest distance between an atom of the substrate and one of the film.", "interface_dipole_eV": "How far joining raises the film's levels against the substrate's, from where a common vacuum level puts them.", "standard_errors": "Rough allowances for tied endings, a field in a slab, charge in r²SCAN's bands or a semimetal's gap on the k-mesh. They aren't statistical, and leave out the method's own error."}, "search": ["the learned potential PET-MAD, with D3's dispersion, relaxed 32 placings, and has a work of separation of 0.74 J/m² for this one", "SnO₂ ends, before relaxing and in one cell of its face, in O, Sn at 0.9 Å, O at 1.8 Å, O at 2.4 Å", "CuS₂ ends, before relaxing and in one cell of its face, in S, Cu₂S₂ at 0.8 Å, S at 1.6 Å, S at 2.0 Å"], "other_endings": [], "bonding": "shortest distance across 2.05 Å (Cu–O, the film's atom first); contacts within 1.17 times their covalent radii and 0.7 Å of both atoms' shortest: Cu–O 4.4 per nm² at 2.05–2.16 Å, S–Sn 2.2 per nm² at 2.59 Å", "structure": {"cell_A": [[3.205, 4.752, 0.0], [-6.41, 4.752, 0.0], [0.0, 0.0, 46.08]], "symbols": "O Sn O O Sn O O Sn O O Sn O O Sn O O Sn O O Sn O O Sn O O Sn O O Sn O O Sn O O Sn O O Sn O O Sn O O Sn O O Sn O O Sn O O Sn O O Sn O O Sn O O Sn O O Sn O O Sn O O Sn O S Cu Cu S S S S Cu Cu S S S S Cu Cu S S S S Cu Cu S S S S Cu Cu S S S S Cu Cu S S S", "substrate_atoms": 72, "positions_from_the_learned_potential_A": [[-3.21, 6.48, 7.13], [-1.6, 7.07, 8.16], [-3.2, 8.18, 9.02], [-1.6, 5.72, 9.68], [-3.21, 4.76, 10.56], [-4.81, 3.82, 11.47], [-3.2, 6.2, 12.02], [-1.6, 7.13, 12.93], [-3.2, 8.05, 13.86], [-1.6, 5.68, 14.39], [-3.2, 4.75, 15.31], [-4.81, 3.83, 16.23], [-3.2, 6.2, 16.76], [-1.6, 7.13, 17.69], [-3.2, 8.05, 18.61], [-1.6, 5.68, 19.14], [-3.2, 4.75, 20.06], [-4.8, 3.83, 20.99], [-3.21, 6.18, 21.54], [-1.59, 7.11, 22.41], [-3.17, 8.05, 23.33], [-1.6, 5.78, 24.02], [-3.21, 4.77, 24.78], [-4.8, 4.49, 26.05], [-0.0, 1.73, 7.13], [-4.81, 7.07, 8.16], [0.0, 3.43, 9.02], [-4.81, 5.72, 9.68], [-0.0, 0.01, 10.56], [1.6, 3.82, 11.47], [0.0, 1.45, 12.02], [1.6, 2.38, 12.93], [0.0, 3.3, 13.86], [-4.81, 5.68, 14.39], [0.0, 0.0, 15.31], [1.6, 3.83, 16.23], [-0.0, 1.45, 16.76], [1.6, 2.38, 17.69], [0.0, 3.3, 18.61], [-4.81, 5.68, 19.14], [0.0, 0.0, 20.06], [1.6, 3.84, 21.0], [-0.01, 1.45, 21.54], [1.59, 2.4, 22.42], [-0.02, 3.37, 23.33], [-4.83, 5.71, 23.86], [-3.22, 9.45, 24.77], [1.64, 3.73, 25.58], [-0.0, 6.48, 7.13], [-1.6, 2.32, 8.16], [-3.2, 3.43, 9.02], [1.6, 5.72, 9.68], [-0.0, 4.76, 10.56], [-1.6, 3.82, 11.47], [0.0, 6.2, 12.02], [-1.6, 2.38, 12.93], [-3.2, 3.3, 13.86], [1.6, 5.68, 14.39], [-0.0, 4.75, 15.31], [-1.6, 3.83, 16.23], [0.0, 6.2, 16.76], [-1.6, 2.38, 17.69], [-3.2, 3.3, 18.61], [1.6, 5.68, 19.14], [-0.0, 4.75, 20.06], [-1.61, 3.84, 21.01], [0.02, 6.18, 21.57], [-1.6, 2.4, 22.45], [-3.23, 3.31, 23.4], [1.63, 5.83, 24.04], [0.02, 4.7, 24.89], [-1.68, 3.99, 25.88], [-2.91, 4.97, 38.95], [1.44, 4.27, 37.64], [-1.74, 6.55, 37.78], [0.91, 2.01, 38.04], [-1.09, 1.76, 38.07], [-3.68, 3.83, 37.45], [-0.51, 4.93, 36.78], [-4.87, 5.46, 36.04], [-1.79, 3.01, 36.06], [-3.57, 8.79, 35.91], [-2.96, 6.85, 35.89], [0.22, 5.93, 35.15], [0.22, 2.36, 34.8], [-1.69, 6.62, 33.91], [1.49, 4.26, 33.93], [-2.3, 4.22, 33.95], [-4.3, 4.27, 33.94], [-0.44, 1.4, 33.14], [-3.63, 7.34, 32.72], [-1.7, 3.06, 31.9], [-4.92, 5.46, 31.89], [-0.45, 6.4, 31.88], [0.25, 4.49, 31.88], [-2.96, 8.3, 31.08], [-2.97, 4.74, 30.72], [1.5, 4.31, 29.89], [-1.71, 6.58, 29.82], [0.87, 1.9, 29.8], [-1.13, 1.97, 29.82], [-3.64, 3.74, 29.09], [-0.38, 5.03, 28.53], [-4.9, 5.33, 28.0], [-1.8, 3.33, 27.78], [-3.64, 8.78, 28.02], [-3.08, 6.87, 27.84], [0.27, 6.21, 27.0]], "relaxed_positions_A": [[-3.21, 6.48, 7.13], [-1.6, 7.07, 8.16], [-3.2, 8.18, 9.02], [-1.6, 5.72, 9.68], [-3.21, 4.76, 10.56], [-4.81, 3.82, 11.47], [-3.2, 6.2, 12.02], [-1.6, 7.13, 12.93], [-3.2, 8.05, 13.86], [-1.6, 5.68, 14.39], [-3.2, 4.75, 15.31], [-4.81, 3.83, 16.23], [-3.2, 6.2, 16.76], [-1.6, 7.13, 17.69], [-3.2, 8.05, 18.61], [-1.6, 5.68, 19.14], [-3.2, 4.75, 20.06], [-4.8, 3.81, 20.96], [-3.21, 6.19, 21.52], [-1.59, 7.1, 22.41], [-3.16, 8.06, 23.3], [-1.6, 5.78, 24.0], [-3.21, 4.76, 24.78], [-4.79, 4.47, 26.03], [-0.0, 1.73, 7.13], [-4.81, 7.07, 8.16], [0.0, 3.43, 9.02], [-4.81, 5.72, 9.68], [-0.0, 0.01, 10.56], [1.6, 3.82, 11.47], [0.0, 1.45, 12.02], [1.6, 2.38, 12.93], [0.0, 3.3, 13.86], [-4.81, 5.68, 14.39], [0.0, 0.0, 15.31], [1.6, 3.83, 16.23], [0.0, 1.45, 16.76], [1.6, 2.38, 17.69], [0.0, 3.3, 18.61], [-4.81, 5.68, 19.14], [0.0, 0.0, 20.06], [1.61, 3.83, 20.97], [-0.01, 1.45, 21.52], [1.59, 2.4, 22.43], [-0.02, 3.4, 23.29], [-4.83, 5.7, 23.84], [-3.22, 9.42, 24.79], [1.63, 3.66, 25.51], [-0.0, 6.48, 7.13], [-1.6, 2.32, 8.16], [-3.2, 3.43, 9.02], [1.6, 5.72, 9.68], [-0.0, 4.76, 10.56], [-1.6, 3.82, 11.47], [0.0, 6.2, 12.02], [-1.6, 2.38, 12.93], [-3.2, 3.3, 13.86], [1.6, 5.68, 14.39], [0.0, 4.75, 15.31], [-1.6, 3.83, 16.23], [0.0, 6.2, 16.76], [-1.6, 2.38, 17.69], [-3.2, 3.3, 18.61], [1.6, 5.68, 19.14], [0.0, 4.75, 20.06], [-1.61, 3.83, 20.98], [0.02, 6.18, 21.55], [-1.6, 2.39, 22.46], [-3.23, 3.31, 23.37], [1.63, 5.82, 24.03], [0.02, 4.68, 24.9], [-1.68, 3.94, 25.84], [-2.93, 5.0, 38.96], [1.43, 4.3, 37.65], [-1.75, 6.58, 37.79], [0.89, 2.04, 38.05], [-1.11, 1.79, 38.07], [-3.69, 3.86, 37.45], [-0.53, 4.96, 36.78], [-4.89, 5.49, 36.04], [-1.8, 3.04, 36.06], [-3.58, 8.82, 35.92], [-2.97, 6.88, 35.9], [0.2, 5.96, 35.15], [0.21, 2.39, 34.8], [-1.7, 6.65, 33.91], [1.48, 4.29, 33.94], [-2.31, 4.25, 33.95], [-4.32, 4.3, 33.95], [-0.45, 1.44, 33.14], [-3.65, 7.37, 32.72], [-1.72, 3.07, 31.89], [-4.92, 5.48, 31.9], [-0.47, 6.41, 31.87], [0.25, 4.51, 31.87], [-2.98, 8.31, 31.07], [-2.98, 4.74, 30.71], [1.49, 4.31, 29.88], [-1.74, 6.59, 29.81], [0.88, 1.91, 29.8], [-1.12, 1.99, 29.77], [-3.63, 3.76, 29.06], [-0.38, 5.03, 28.52], [-4.88, 5.37, 27.98], [-1.72, 3.28, 27.78], [-3.6, 8.83, 28.02], [-3.07, 6.89, 27.81], [0.27, 6.21, 26.97]], "largest_force_eV_per_A": 0.033}, "notes_on_the_results": {"warnings": ["The Fermi level has reached r²SCAN's own conduction band, whose carriers hold it back, so the barriers are less sure. The edges are read just behind the relaxed atoms.", "A negative barrier's size isn't reliable, since the edges were corrected after the charge had settled, and the k-mesh misses the band's extremum. It means that there is little or no barrier, and that the other is about the gap."]}, "run_times": ["structure search with the learned potential PET-MAD and D3 (108 atoms): 278 s on 16 vCPUs (AMD EPYC).", "r²SCAN+rVV10 potentials and edges of a bulk crystal in our DFT code (6 atoms): 6 s on 16 vCPUs (Intel Xeon).", "HSE06 band edges of a bulk crystal in our DFT code (6 atoms): 5 s on 16 vCPUs (AMD EPYC).", "r²SCAN+rVV10 relaxation of a slab in our DFT code, 3 runs (36 to 108 atoms): 35 to 236 s each on 16 vCPUs (AMD EPYC).", "r²SCAN+rVV10 single point of a slab in our DFT code, 3 runs (36 to 108 atoms): 30 to 218 s each on 16 vCPUs (AMD EPYC, Intel Xeon)."]}